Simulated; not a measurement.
{"material": "Cmcm Pd₃Te₂(010) on I-42d CaGeN₂(001)", "family": "metals on semiconductors and insulators", "design": {"substrate": "CaGeN2", "film": "Pd3Te2", "fit": 1}, "method": "One abrupt interface between two stoichiometric slabs in vacuum, at 0 K, with the film strained to the substrate. Indices are on the axes of each space group's standard setting. Each crystal was relaxed beforehand in r²SCAN+rVV10 in VASP. The learned potential PET-MAD ranked its faces and endings, and with D3 chose the arrangement, and but for magnetic metals and some other magnets set the film's thinning and inner displacements and each slab's far face, which DFT holds as they are. r²SCAN+rVV10 in our DFT code (PAW, 480 eV, dipole correction) relaxed up to 6 Å on each side of the interface, and the same atoms of each slab alone, for up to three pairs of endings. The values are those of the pair with the highest work of separation less the cost of its two cuts, which is the potential's less what the bare slabs gain in DFT. Band edges are those of the unstrained bulk crystals in HSE06, plus any spin–orbit shift from r²SCAN in VASP, lined up by the atoms' potentials in each slab's middle, and followed to the interface along any field there.", "check_against_measurements": {"summary": "The barriers were compared with published measurements on 249 pairs, whatever face was measured and with a pair's two barriers related by its measured gap, and were 0.45 eV off for electrons and 0.53 for holes (root mean square), with the largest misses on wide gaps. Their differences between two substrates under one metal beat predicting none, though for electrons only narrowly without the gaps of over 5 eV, but those between two metals on one substrate didn't: they were 0.44 eV off against 0.38, though 70% of those measured at 0.2 eV or more had the right sign. The works were compared with those of 62 pairs, mostly from liquid drops on ceramics or glass and then raised by 28% (the median by which the solid metals' calculated surface energies exceed their liquids' measured surface tensions), and were 0.76 J/m² too high on average, most of all on nitrides, SiC and diamond, and their differences were worse than predicting none (1.04 against 0.54 J/m²). The dipole is unchecked. Where two metals' barriers were calculated to differ by 0.65 eV or more, the measured difference was typically a third of that, so a ranking of metals is the calculation's, and may not hold in real contacts. The 25 electron barriers that were calculated at 0.6 eV or less, with 1.5 eV or more for holes, were 0.5 eV too low on average. About a fifth of the library was added after this comparison: most of its magnets, ordered alloys and semimetals, every crystal of over 24 atoms, and those with Pr, Nd or a noble gas. Eleven electron barriers with those metals, seven of them Cr's, were then 0.77 eV off, or 0.43 without Cr on BN, which was 2.2 eV too low. Three more were stopped unfinished.", "properties": {"electron barrier": {"bar": "missed, with an error in a change of substrate of 0.63 eV, against a bar of 0.40 and 1.31 for predicting no change", "least_change_taken_as_resolved": "0.65 eV"}, "hole barrier": {"bar": "missed, with an error in a change of substrate of 0.80 eV, against a bar of 0.40 and 1.71 for predicting no change", "least_change_taken_as_resolved": "0.8 eV"}}, "failed": {"a barrier's change between two metals on one substrate": "an error of 0.44 eV, against a bar of 0.40 and 0.38 for predicting no change", "work of separation": "an error in a change of 1.04 J/m², against a bar of 0.45 and 0.54 for predicting no change"}}, "known_limit": "Against measurements of liquid metals on crystals with a gap, this method's works of separation did worse than predicting no change. They are those of ideal, clean faces, and can be many times the measured ones, above all on diamond, SiC and nitrides.", "warnings": ["Nothing tests how far the two crystals would react in time, or whether this interface could be grown. Other faces, endings or oxygen contents can give very different values."], "caution": "Some of these results are doubtful; see the notes after them.", "substrate": {"formula": "CaGeN2", "space_group": "I-42d", "lattice_lengths_A": [5.435, 5.435, 7.067], "face": "(001)", "cells_in_the_ending": 1, "outer_planes_before_relaxing": "N, CaGe at 0.9 Å, N₂ at 1.8 Å, CaGe at 2.7 Å (the cut goes through a plane of N₂, and leaves it partly filled, with N)", "on_the_relaxed_bare_face": "each element's outermost atom lies at a depth of 0.0 Å for N, 0.4 Å for Ca and 0.7 Å for Ge", "hse06_gap_eV": 4.01, "r2scan_rvv10_gap_without_spin_orbit_coupling_eV": 3.28, "spin_orbit_coupling_included": true, "bare_ionisation_energy_eV": 5.29, "bare_electron_affinity_eV": 1.28}, "film": {"formula": "Pd3Te2", "space_group": "Cmcm", "lattice_lengths_A": [3.875, 12.691, 7.969], "face": "(010)", "cells_in_the_ending": 1, "outer_planes_before_relaxing": "Pd₂, Te₂ at 1.1 Å, Pd₂ at 2.2 Å", "on_the_relaxed_bare_face": "each element's outermost atom lies at a depth of 0.0 Å for Pd and 0.7 Å for Te", "note": "The lattice lengths are the unstrained crystal's, and the bare levels the strained film's.", "bare_work_function_eV": 4.72}, "fit": "2 cells of Pd₃Te₂(010) on 2 of CaGeN₂(001), with [001] along [1-10], in 59.1 Å² and 128 atoms; the film is strained by −0.8% and −3.5% in the plane and +2.8% along its normal", "values": {"electron_barrier_eV": 2.73, "hole_barrier_eV": 1.28, "work_of_separation_J_per_m2": 1.7, "shortest_distance_across_A": 2.08, "interface_dipole_eV": 0.71}, "standard_errors": {}, "definitions": {"electron_barrier_eV": "The substrate's conduction edge less the Fermi level.", "hole_barrier_eV": "The Fermi level less the substrate's valence edge.", "work_of_separation_J_per_m2": "The energy to part the interface into two relaxed slabs, with the film still strained.", "shortest_distance_across_A": "The shortest distance between an atom of the substrate and one of the film.", "interface_dipole_eV": "How far joining raises the film's levels against the substrate's, from where a common vacuum level puts them."}, "search": ["the learned potential PET-MAD, with D3's dispersion, relaxed 48 placings of 3 pairs of endings, and has a work of separation of 1.79 J/m² for this one", "CaGeN₂ ends, before relaxing and in one cell of its face, in N, CaGe at 0.9 Å, N₂ at 1.8 Å, CaGe at 2.7 Å (the cut goes through a plane of N₂, and leaves it partly filled, with N)", "Pd₃Te₂ ends, before relaxing and in one cell of its face, in Pd₂, Te₂ at 1.1 Å, Pd₂ at 2.2 Å"], "other_endings": ["in the same DFT with Pd₃Te₂ ending in Pd, Te₂ at 0.4 Å, Pd at 0.8 Å, Pd₂ at 2.5 Å, which ranks 0.33 J/m² behind: electron barrier 2.72 eV, hole barrier 1.29 eV, dipole +0.92 eV and work of separation 1.36 J/m², with a bare work function of 4.92 eV for Pd₃Te₂ and Te–N nearest across (its joined cell's furthest atom, of N, moved 0.74 Å; less sure, for a slab that may have changed form)", "in the same DFT with Pd₃Te₂ ending in Te, Pd₂ at 1.2 Å, Pd at 2.9 Å (the cut goes through a plane of Te₂, and leaves it partly filled, with Te), which ranks 0.52 J/m² behind: electron barrier 3.16 eV, hole barrier 0.85 eV, dipole +0.64 eV and work of separation 1.23 J/m², with a bare work function of 5.07 eV for Pd₃Te₂ and Te–N nearest across (its joined cell's furthest atom, of Pd, moved 2.54 Å; less sure, for a rearranged joined cell and the start of a reaction or of mixing)"], "bonding": "shortest distance across 2.08 Å (Te–N, the film's atom first); contacts within 1.17 times their covalent radii and 0.7 Å of both atoms' shortest: Te–N 1.7 per nm² at 2.08 Å, Pd–N 5.1 per nm² at 2.16–2.20 Å, Pd–Ge 3.4 per nm² at 2.49–2.51 Å, Pd–Ca 1.7 per nm² at 3.16 Å, Te–Ca 1.7 per nm² at 3.48 Å", "structure": {"cell_A": [[5.435, 5.435, 0.0], [-5.435, 5.435, 0.0], [0.0, 0.0, 44.8]], "symbols": "N Ca Ge N N Ca Ge N N Ca Ge N N Ca Ge N N Ca Ge N N Ca Ge N N Ca Ge N N Ca Ge N N Ca Ge N N Ca Ge N N Ca Ge N N Ca Ge N N Ca Ge N N Ca Ge N N Ca Ge N N Ca Ge N N Ca Ge N N Ca Ge N N Ca Ge N N Ca Ge N N Ca Ge N N Ca Ge N Pd Te Te Pd Pd Pd Te Te Pd Pd Pd Te Te Pd Pd Pd Te Te Pd Pd Pd Te Te Pd Pd Pd Te Te Pd Pd Pd Te Te Pd Pd Pd Te Te Pd Pd", "substrate_atoms": 88, "positions_from_the_learned_potential_A": [[0.78, 1.96, 6.67], [-2.64, 8.17, 7.06], [0.26, 5.88, 7.35], [-1.35, 6.32, 8.15], [1.36, 4.58, 8.06], [0.1, 2.78, 8.99], [2.73, 5.41, 9.02], [3.63, 4.01, 9.84], [-3.62, 6.72, 9.97], [-0.02, 5.44, 10.8], [-2.71, 8.12, 10.79], [1.35, 3.63, 11.64], [-1.37, 7.22, 11.71], [2.72, 5.44, 12.56], [0.0, 2.72, 12.56], [0.93, 1.36, 13.44], [-0.93, 9.51, 13.44], [-2.72, 8.15, 14.32], [0.0, 5.44, 14.32], [-1.36, 6.36, 15.21], [1.36, 4.51, 15.21], [0.0, 2.72, 16.09], [2.72, 5.44, 16.09], [3.65, 4.08, 16.97], [-3.65, 6.79, 16.97], [-0.0, 5.44, 17.86], [-2.72, 8.15, 17.86], [1.36, 3.65, 18.74], [-1.36, 7.22, 18.74], [2.72, 5.44, 19.62], [0.0, 2.72, 19.62], [0.93, 1.35, 20.49], [-0.92, 9.51, 20.51], [2.68, 2.74, 21.47], [-0.03, 5.44, 21.37], [-1.43, 6.34, 22.18], [1.29, 4.54, 22.33], [-0.06, 2.74, 23.11], [2.71, 5.47, 23.11], [3.6, 4.1, 23.92], [-3.59, 6.96, 24.02], [0.04, 0.05, 24.7], [-2.55, 8.19, 25.02], [-0.92, 7.37, 25.41], [0.78, 7.4, 6.67], [-2.64, 2.73, 7.06], [0.26, 0.45, 7.35], [4.09, 6.32, 8.15], [-4.08, 4.58, 8.06], [0.1, 8.22, 8.99], [-2.7, 5.41, 9.02], [-1.8, 4.01, 9.84], [1.81, 6.72, 9.97], [5.41, 5.44, 10.8], [2.73, 8.12, 10.79], [1.35, 9.07, 11.64], [-1.37, 1.78, 11.71], [-2.72, 5.44, 12.56], [0.0, 8.15, 12.56], [0.93, 6.79, 13.44], [-0.93, 4.08, 13.44], [2.72, 8.15, 14.32], [0.0, 0.0, 14.32], [4.08, 6.36, 15.21], [-4.08, 4.51, 15.21], [-0.0, 8.15, 16.09], [-2.72, 5.44, 16.09], [-1.79, 4.08, 16.97], [1.79, 6.79, 16.97], [0.0, 0.0, 17.86], [2.72, 8.15, 17.86], [1.36, 9.08, 18.74], [-1.36, 1.79, 18.74], [-2.72, 5.44, 19.62], [-0.0, 8.15, 19.62], [0.92, 6.78, 20.49], [-0.94, 4.05, 20.52], [2.64, 8.18, 21.5], [0.0, 0.0, 21.39], [4.07, 6.38, 22.21], [-4.16, 4.57, 22.44], [-0.09, 8.1, 23.16], [-2.71, 5.5, 23.22], [-1.82, 4.09, 24.07], [1.82, 6.91, 23.85], [0.16, 5.41, 24.95], [2.66, 8.17, 24.95], [-1.31, 1.82, 25.68], [-0.1, 2.23, 38.13], [-0.1, 4.95, 37.94], [2.62, 7.66, 37.95], [2.62, 4.94, 37.32], [-1.12, 1.23, 35.8], [0.9, 3.25, 35.8], [2.61, 4.95, 34.67], [-4.18, 6.32, 34.53], [2.25, 7.29, 33.41], [0.26, 5.33, 33.41], [-1.42, 3.58, 31.85], [1.24, 3.54, 31.24], [3.98, 6.35, 31.29], [-1.42, 9.04, 30.95], [-5.26, 5.55, 29.28], [-3.15, 7.3, 29.37], [-1.31, 8.89, 28.33], [-0.38, 2.28, 27.53], [3.67, 5.54, 26.99], [1.72, 3.62, 27.03], [-2.82, 4.94, 38.13], [-2.81, 7.67, 37.94], [-0.1, 10.38, 37.95], [-0.1, 7.66, 37.32], [-3.84, 3.94, 35.8], [-1.81, 5.96, 35.8], [-0.1, 7.67, 34.67], [-1.46, 3.6, 34.53], [-0.47, 10.01, 33.41], [-2.46, 8.05, 33.41], [-4.17, 6.29, 31.85], [-1.44, 6.25, 31.34], [1.31, 9.01, 31.35], [1.28, 6.28, 30.83], [-2.43, 2.67, 29.3], [-0.35, 4.51, 29.22], [1.3, 6.2, 28.08], [-3.22, 4.72, 27.78], [0.64, 8.56, 26.35], [-1.3, 6.4, 27.33]], "relaxed_positions_A": [[0.78, 1.96, 6.67], [-2.64, 8.17, 7.06], [0.26, 5.88, 7.35], [-1.35, 6.32, 8.15], [1.36, 4.58, 8.06], [0.1, 2.78, 8.99], [2.73, 5.41, 9.02], [3.63, 4.01, 9.84], [-3.62, 6.72, 9.97], [-0.02, 5.44, 10.8], [-2.71, 8.12, 10.79], [1.35, 3.63, 11.64], [-1.37, 7.22, 11.71], [2.72, 5.44, 12.56], [0.0, 2.72, 12.56], [0.93, 1.36, 13.44], [-0.93, 9.51, 13.44], [-2.72, 8.15, 14.32], [0.0, 5.44, 14.32], [-1.36, 6.36, 15.21], [1.36, 4.51, 15.21], [0.0, 2.72, 16.09], [2.72, 5.44, 16.09], [3.65, 4.08, 16.97], [-3.65, 6.79, 16.97], [0.0, 5.44, 17.86], [-2.72, 8.15, 17.86], [1.36, 3.65, 18.74], [-1.36, 7.22, 18.74], [2.72, 5.44, 19.62], [0.0, 2.72, 19.62], [0.94, 1.36, 20.51], [-0.92, 9.5, 20.52], [2.69, 2.74, 21.47], [-0.03, 5.44, 21.37], [-1.42, 6.35, 22.21], [1.28, 4.55, 22.34], [-0.06, 2.74, 23.07], [2.7, 5.48, 23.11], [3.61, 4.1, 23.92], [-3.59, 6.97, 24.02], [0.03, 0.05, 24.68], [-2.55, 8.19, 25.01], [-0.89, 7.41, 25.44], [0.78, 7.4, 6.67], [-2.64, 2.73, 7.06], [0.26, 0.45, 7.35], [4.09, 6.32, 8.15], [-4.08, 4.58, 8.06], [0.1, 8.22, 8.99], [-2.7, 5.41, 9.02], [-1.8, 4.01, 9.84], [1.81, 6.72, 9.97], [5.41, 5.44, 10.8], [2.73, 8.12, 10.79], [1.35, 9.07, 11.64], [-1.37, 1.78, 11.71], [-2.72, 5.44, 12.56], [0.0, 8.15, 12.56], [0.93, 6.79, 13.44], [-0.93, 4.08, 13.44], [2.72, 8.15, 14.32], [0.0, 0.0, 14.32], [4.08, 6.36, 15.21], [-4.08, 4.51, 15.21], [0.0, 8.15, 16.09], [-2.72, 5.44, 16.09], [-1.79, 4.08, 16.97], [1.79, 6.79, 16.97], [0.0, 0.0, 17.86], [2.72, 8.15, 17.86], [1.36, 9.08, 18.74], [-1.36, 1.79, 18.74], [-2.72, 5.44, 19.62], [0.0, 8.15, 19.62], [0.92, 6.78, 20.5], [-0.94, 4.04, 20.54], [2.64, 8.18, 21.49], [-0.0, 0.01, 21.39], [4.07, 6.38, 22.23], [-4.16, 4.57, 22.44], [-0.08, 8.11, 23.13], [-2.71, 5.5, 23.22], [-1.82, 4.08, 24.06], [1.81, 6.91, 23.87], [0.13, 5.42, 24.89], [2.65, 8.17, 24.95], [-1.34, 1.79, 25.7], [-0.1, 2.17, 38.14], [-0.09, 4.89, 37.95], [2.62, 7.6, 37.96], [2.62, 4.89, 37.33], [-1.12, 1.17, 35.81], [0.9, 3.19, 35.81], [2.62, 4.89, 34.67], [-4.18, 6.26, 34.53], [2.25, 7.24, 33.42], [0.26, 5.27, 33.42], [-1.4, 3.52, 31.86], [1.27, 3.5, 31.22], [4.0, 6.28, 31.3], [-1.39, 8.97, 31.01], [-5.26, 5.5, 29.24], [-3.19, 7.26, 29.34], [-1.35, 8.88, 28.39], [-0.35, 2.26, 27.46], [3.69, 5.49, 26.99], [1.7, 3.67, 27.0], [-2.82, 4.89, 38.14], [-2.81, 7.61, 37.95], [-0.1, 10.32, 37.96], [-0.09, 7.6, 37.33], [-3.83, 3.89, 35.81], [-1.81, 5.91, 35.81], [-0.1, 7.61, 34.67], [-1.46, 3.54, 34.53], [-0.46, 9.95, 33.42], [-2.45, 7.99, 33.42], [-4.15, 6.24, 31.82], [-1.41, 6.21, 31.37], [1.33, 8.95, 31.33], [1.3, 6.24, 30.83], [-2.4, 2.62, 29.24], [-0.39, 4.51, 29.23], [1.32, 6.18, 28.07], [-3.15, 4.73, 27.79], [0.64, 8.6, 26.4], [-1.24, 6.43, 27.34]], "largest_force_eV_per_A": 0.052}, "notes_on_the_results": {"warnings": ["CaGeN₂'s bare levels, and so the dipole, are those of its partly filled plane, and may be far from a real surface's. So may the line-up, where the crystals hardly bond."]}, "run_times": ["structure search with the learned potential PET-MAD and D3 (128 atoms): 352 s on 16 vCPUs (AMD EPYC).", "r²SCAN+rVV10 potentials and edges of a bulk crystal in our DFT code (8 atoms): 5 s on 16 vCPUs (AMD EPYC).", "HSE06 band edges of a bulk crystal in our DFT code (8 atoms): 9 s on 16 vCPUs (Intel Xeon).", "r²SCAN+rVV10 relaxation of a slab in our DFT code, 7 runs (40 to 128 atoms): 27 to 621 s each on 16 vCPUs (AMD EPYC).", "r²SCAN+rVV10 single point of a slab in our DFT code, 7 runs (40 to 128 atoms): 26 to 349 s each on 16 vCPUs (AMD EPYC)."]}